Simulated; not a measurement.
{"formula": "LaRhSi2", "space_group": "P2_1/m", "property": "Bader charges", "method": {"name": "r²SCAN, with Bader's analysis of the density", "program": "our DFT code", "known_error": "In our tests on over 100 crystals, our DFT code's and VASP's mean charges of an element differed by 0.01 e in the median, and by about 0.3 e at most, in perchlorates, where our DFT code's match a calculation with all the electrons."}, "notes": ["Sites are numbered by element in the order of the structure's list, and are given only where an element's atoms differ by 0.05 e or more.", "A Bader charge is not an oxidation state: in a salt it's usually smaller, and in an alloy it also counts how the atoms share the space.", "Our own script averages the atoms' charges, and gives any maximum of the density on a bond between two like atoms of a non-metal or metalloid to those atoms.", "Electrons between the atoms, as in an electride, count as an atom's unless the density has a maximum there."], "caution": "The crystal's structure or ground state is in some doubt; see the notes after the results.", "values": {"mean_charges_e": {"La": 1.46, "Rh": -1.15, "Si": -0.15}, "charges_of_unlike_sites_e": {"Si1": -0.68, "Si2": 0.37}, "mean_basin_volumes_Å3": {"La": 21.4, "Rh": 20.3, "Si": 17.4}}, "structure": {"cell": {"a": 4.518, "b": 4.131, "c": 8.378, "beta": 101.63}, "sites": [["La", "2e", 0.0819, 0.25, 0.1965], ["Rh", "2e", 0.376, 0.25, 0.6124], ["Si", "2e", 0.4645, 0.25, 0.9125], ["Si", "2e", 0.8303, 0.25, 0.5122]], "relaxed_in": "r²SCAN", "starting_structure": "a guess, made by putting other elements into another crystal's structure, and relaxing or resizing it with learned potentials"}, "ground_state": {"method": "r²SCAN", "program": "our DFT code", "energy_above_hull_meV_per_atom": 18, "magnetic_order": "none"}, "notes_on_the_results": {"notes": ["The remaining notes are on the crystal's structure and ground state.", "Another structure of this formula, one built by analogy with a form of PrRhSi₂, in space group Cmcm, lies 13 meV per atom below the crystal."]}, "run_times": {"this_property": ["Our DFT code, r²SCAN single point with Bader charges (8 atoms, 528 k-points): 11 s on 16 vCPUs (AMD EPYC)."]}}